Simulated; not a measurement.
{"formula": "Fr2MnS2", "space_group": "Ibam", "property": "altermagnetism and spin splitting", "method": {"name": "r²SCAN+rVV10", "program": "dft", "known_error": "Its classing of a given order agreed with a second analysis for all 137 antiferromagnets in our tests, so it is as sure as the calculated order and structure."}, "notes": ["The values leave out spin–orbit coupling.", "The remaining notes are on the crystal's structure and ground state.", "Nearly all the compounds of Fr from which the hull is built are copies of like elements' compounds, so a missing competing phase is likelier than usual.", "Without a U, the gap in r²SCAN+rVV10 of a compound with moments on an open d shell can be several times too narrow.", "r²SCAN+rVV10 can choose the wrong magnetic order, or give one to a crystal that really has none."], "structure": {"cell": {"a": 7.415, "b": 14.113, "c": 6.385}, "sites": [["Fr", "8j", 0.1626, 0.3477, 0], ["Mn", "4a", 0, 0, 0.25], ["S", "8j", 0.1732, 0.0922, 0]], "relaxed_in": "r²SCAN+rVV10", "starting_structure": "a guess, made by putting other elements into another crystal's structure, with its cell estimated from like compounds, by learned potentials and a fit to DFT's volumes"}, "values": {"is_altermagnet": false, "largest_spin_moment_within_a_sphere_μB": 4.09}, "ground_state": {"method": "r²SCAN+rVV10", "program": "dft", "energy_above_hull_meV_per_atom": 0, "magnetic_order": "antiferromagnetic"}, "notes_on_the_results": {"notes": ["In the calculated order, spins are opposed in all of the Mn–Mn pairs at 3.19 Å. The real crystal's pattern can be another.", "It isn't an altermagnet, since a translation takes one spin's atoms to the other's, which makes the two spins' bands the same at every k-point. None of the orders that were searched is one."]}}